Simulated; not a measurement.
{"material": "C2/c Pd₅B₂(11-1) on Fm-3m RbBr(100)", "family": "metals on semiconductors and insulators", "design": {"substrate": "RbBr", "film": "Pd5B2", "fit": 1}, "method": "One abrupt interface between two stoichiometric slabs in vacuum, at 0 K, with the film strained to the substrate. Indices are on the axes of each space group's standard setting. Each crystal was relaxed beforehand in r²SCAN+rVV10 in VASP. The learned potential PET-MAD ranked its faces and endings, and with D3 chose the arrangement, and but for magnetic metals and some other magnets set the film's thinning and inner displacements and each slab's far face, which DFT holds as they are. r²SCAN+rVV10 in our DFT code (PAW, 480 eV, dipole correction) relaxed up to 6 Å on each side of the interface, and the same atoms of each slab alone, for up to three pairs of endings. The values are those of the pair with the highest work of separation less the cost of its two cuts, which is the potential's less what the bare slabs gain in DFT. Band edges are those of the unstrained bulk crystals in HSE06, plus any spin–orbit shift from r²SCAN in VASP, lined up by the atoms' potentials in each slab's middle, and followed to the interface along any field there.", "check_against_measurements": {"summary": "The barriers were compared with published measurements on 249 pairs, whatever face was measured and with a pair's two barriers related by its measured gap, and were 0.45 eV off for electrons and 0.53 for holes (root mean square), with the largest misses on wide gaps. Their differences between two substrates under one metal beat predicting none, though for electrons only narrowly without the gaps of over 5 eV, but those between two metals on one substrate didn't: they were 0.44 eV off against 0.38, though 70% of those measured at 0.2 eV or more had the right sign. The works were compared with those of 62 pairs, mostly from liquid drops on ceramics or glass and then raised by 28% (the median by which the solid metals' calculated surface energies exceed their liquids' measured surface tensions), and were 0.76 J/m² too high on average, most of all on nitrides, SiC and diamond, and their differences were worse than predicting none (1.04 against 0.54 J/m²). The dipole is unchecked. Where two metals' barriers were calculated to differ by 0.65 eV or more, the measured difference was typically a third of that, so a ranking of metals is the calculation's, and may not hold in real contacts. The 25 electron barriers that were calculated at 0.6 eV or less, with 1.5 eV or more for holes, were 0.5 eV too low on average. About a fifth of the library was added after this comparison: most of its magnets, ordered alloys and semimetals, every crystal of over 24 atoms, and those with Pr, Nd or a noble gas. Eleven electron barriers with those metals, seven of them Cr's, were then 0.77 eV off, or 0.43 without Cr on BN, which was 2.2 eV too low. Three more were stopped unfinished.", "properties": {"electron barrier": {"bar": "missed, with an error in a change of substrate of 0.63 eV, against a bar of 0.40 and 1.31 for predicting no change", "least_change_taken_as_resolved": "0.65 eV"}, "hole barrier": {"bar": "missed, with an error in a change of substrate of 0.80 eV, against a bar of 0.40 and 1.71 for predicting no change", "least_change_taken_as_resolved": "0.8 eV"}}, "failed": {"a barrier's change between two metals on one substrate": "an error of 0.44 eV, against a bar of 0.40 and 0.38 for predicting no change", "work of separation": "an error in a change of 1.04 J/m², against a bar of 0.45 and 0.54 for predicting no change"}}, "known_limit": "Against measurements of liquid metals on crystals with a gap, this method's works of separation did worse than predicting no change. They are those of ideal, clean faces, and can be many times the measured ones, above all on diamond, SiC and nitrides. Our DFT code often warns that a k-mesh, which is shifted off Γ, lacks the crystal's symmetry. For 107 bulk crystals with that warning, the HSE06 gaps were within 0.1 eV of VASP's. Its effect on the slabs is untested.", "warnings": ["Nothing tests how far the two crystals would react in time, or whether this interface could be grown. Other faces, endings or oxygen contents can give very different values."], "substrate": {"formula": "RbBr", "space_group": "Fm-3m", "lattice_lengths_A": [6.857, 6.857, 6.857], "face": "(100)", "cells_in_the_ending": 1, "outer_planes_before_relaxing": "RbBr, RbBr at 3.4 Å", "on_the_relaxed_bare_face": "each element's outermost atom lies at a depth of 0.0 Å for Br and 0.0 Å for Rb", "hse06_gap_eV": 5.36, "r2scan_rvv10_gap_without_spin_orbit_coupling_eV": 4.85, "spin_orbit_coupling_included": true, "bare_ionisation_energy_eV": 6.38, "bare_electron_affinity_eV": 1.02}, "film": {"formula": "Pd5B2", "space_group": "C2/c", "lattice_lengths_A": [12.818, 4.963, 5.477], "face": "(11-1)", "cells_in_the_ending": 1, "outer_planes_before_relaxing": "Pd, Pd₂B at 0.5 Å, PdB at 0.9 Å, Pd₂ at 1.5 Å", "on_the_relaxed_bare_face": "each element's outermost atom lies at a depth of 0.0 Å for Pd and 0.6 Å for B", "note": "The lattice lengths are the unstrained crystal's, and the bare levels the strained film's.", "bare_work_function_eV": 4.87}, "fit": "3 cells of Pd₅B₂(11-1) on 6 of RbBr(100), with [1-10] along [001], in 141.0 Å² and 240 atoms; the film is strained by +0.2% and −2.2% in the plane and +1.3% along its normal", "values": {"electron_barrier_eV": 2.13, "hole_barrier_eV": 3.23, "work_of_separation_J_per_m2": 0.59, "shortest_distance_across_A": 2.6, "interface_dipole_eV": 1.72}, "standard_errors": {}, "definitions": {"electron_barrier_eV": "The substrate's conduction edge less the Fermi level.", "hole_barrier_eV": "The Fermi level less the substrate's valence edge.", "work_of_separation_J_per_m2": "The energy to part the interface into two relaxed slabs, with the film still strained.", "shortest_distance_across_A": "The shortest distance between an atom of the substrate and one of the film.", "interface_dipole_eV": "How far joining raises the film's levels against the substrate's, from where a common vacuum level puts them."}, "search": ["the learned potential PET-MAD, with D3's dispersion, relaxed 32 placings, and has a work of separation of 0.59 J/m² for this one", "RbBr ends, before relaxing and in one cell of its face, in RbBr, RbBr at 3.4 Å", "Pd₅B₂ ends, before relaxing and in one cell of its face, in Pd, Pd₂B at 0.5 Å, PdB at 0.9 Å, Pd₂ at 1.5 Å"], "other_endings": [], "bonding": "shortest distance across 2.60 Å (Pd–Br, the film's atom first); contacts within 1.17 times their covalent radii and 0.7 Å of both atoms' shortest: Pd–Br 3.5 per nm² at 2.60–2.81 Å, Pd–Rb 8.5 per nm² at 3.19–4.12 Å, B–Rb 1.4 per nm² at 3.41–3.49 Å", "structure": {"cell_A": [[4.848, 4.848, 0.0], [-14.545, 14.545, 0.0], [0.0, 0.0, 48.0]], "symbols": "Rb Br Rb Br Rb Br Rb Br Rb Br Rb Br Rb Br Rb Br Rb Br Rb Br Rb Br Rb Br Rb Br Rb Br Rb Br Rb Br Rb Br Rb Br Rb Br Rb Br Rb Br Rb Br Rb Br Rb Br Rb Br Rb Br Rb Br Rb Br Rb Br Rb Br Rb Br Rb Br Rb Br Rb Br Rb Br Rb Br Pd Pd Pd B Pd B Pd Pd B Pd B Pd Pd Pd Pd Pd Pd B Pd B Pd Pd B Pd B Pd Pd Pd Pd Pd Pd B Pd B Pd Pd B Pd B Pd Pd Pd Pd Pd Pd B Pd B Pd Pd B Pd B Pd Pd Pd Pd Pd Pd B Pd B Pd Pd B Pd B Pd Pd Pd Pd Pd Pd B Pd B Pd Pd B Pd B Pd Pd Pd Pd Pd Pd B Pd B Pd Pd B Pd B Pd Pd Pd Pd Pd Pd B Pd B Pd Pd B Pd B Pd Pd Pd Pd Pd Pd B Pd B Pd Pd B Pd B Pd Pd Pd Pd Pd Pd B Pd B Pd Pd B Pd B Pd Pd Pd Pd Pd Pd B Pd B Pd Pd B Pd B Pd Pd Pd Pd Pd Pd B Pd B Pd Pd B Pd B Pd Pd Pd", "substrate_atoms": 72, "positions_from_the_learned_potential_A": [[-7.27, 12.12, 7.41], [-4.85, 14.54, 7.41], [-9.69, 9.71, 10.83], [-7.28, 12.12, 10.83], [-7.27, 12.12, 14.27], [-9.7, 9.7, 14.27], [-9.7, 9.7, 17.69], [-7.27, 12.12, 17.69], [-7.33, 12.01, 21.09], [-4.94, 14.47, 21.08], [-5.16, 14.33, 24.4], [-7.53, 11.84, 24.46], [-12.12, 12.12, 7.41], [-9.7, 14.54, 7.41], [-9.69, 14.55, 10.83], [-7.28, 16.97, 10.83], [-12.12, 12.12, 14.27], [-9.7, 14.54, 14.27], [-9.7, 14.54, 17.69], [-12.12, 12.12, 17.69], [-11.92, 12.3, 21.11], [-9.5, 14.73, 21.13], [-8.98, 15.0, 24.47], [-11.51, 12.64, 24.63], [-2.42, 7.27, 7.41], [-0.0, 9.7, 7.41], [-4.84, 4.86, 10.83], [-2.43, 7.27, 10.83], [-2.42, 7.27, 14.27], [-4.85, 4.85, 14.27], [-4.85, 4.85, 17.69], [-2.42, 7.27, 17.69], [-2.54, 7.11, 21.18], [-0.14, 9.57, 21.15], [-0.4, 9.4, 24.56], [-2.81, 6.86, 24.75], [-7.27, 7.27, 7.41], [-4.85, 9.7, 7.41], [-4.84, 9.71, 10.83], [-2.43, 12.12, 10.83], [-7.27, 7.27, 14.27], [-4.85, 9.7, 14.27], [-4.85, 9.7, 17.69], [-2.42, 12.12, 17.69], [-2.63, 11.92, 21.08], [-5.02, 9.47, 21.19], [-5.5, 9.23, 24.67], [-3.03, 11.66, 24.49], [2.42, 2.42, 7.41], [4.85, 4.85, 7.41], [-14.53, 14.55, 10.83], [2.42, 2.42, 10.83], [2.42, 2.42, 14.27], [0.0, 0.0, 14.27], [0.0, 0.0, 17.69], [2.42, 2.42, 17.69], [2.59, 2.59, 21.14], [-14.37, 14.69, 21.12], [-14.07, 15.0, 24.49], [-11.54, 17.35, 24.63], [-2.42, 2.42, 7.41], [-0.0, 4.85, 7.41], [0.01, 4.86, 10.83], [2.42, 7.27, 10.83], [-2.42, 2.42, 14.27], [0.0, 4.85, 14.27], [0.0, 4.85, 17.69], [2.42, 7.27, 17.69], [-2.4, 2.44, 21.03], [0.03, 4.85, 21.27], [0.1, 4.85, 24.87], [-2.39, 2.5, 24.31], [0.07, 2.78, 40.59], [-1.13, 8.09, 40.33], [0.07, 5.52, 40.13], [-1.55, 4.11, 39.98], [-2.74, 5.82, 40.13], [-4.71, 5.02, 39.74], [1.41, 8.17, 39.41], [3.11, 6.07, 39.22], [-2.39, 7.48, 38.75], [1.85, 3.79, 38.58], [1.17, 5.94, 38.42], [-0.88, 3.68, 38.1], [0.76, 1.35, 37.97], [-0.73, 6.65, 37.73], [-3.08, 5.19, 37.14], [1.9, 7.19, 36.81], [3.54, 4.76, 36.59], [1.49, 2.76, 36.53], [0.74, 4.83, 36.23], [-1.45, 4.3, 36.15], [-0.42, 2.43, 35.64], [-0.15, 8.55, 35.5], [0.87, 6.72, 35.0], [-1.32, 6.17, 34.94], [4.41, 5.02, 34.64], [2.36, 3.0, 34.62], [-2.48, 3.77, 34.4], [2.52, 5.81, 34.08], [0.15, 4.38, 33.47], [0.31, 1.57, 33.15], [0.31, 7.2, 32.93], [-1.74, 5.18, 32.9], [-2.48, 7.26, 32.6], [1.8, 3.48, 32.55], [-3.65, 4.88, 32.1], [-1.76, 2.93, 31.9], [-0.76, 1.05, 31.42], [1.93, 5.37, 31.33], [1.19, 7.45, 31.01], [-0.87, 5.44, 30.97], [0.77, 3.01, 30.74], [-0.71, 8.25, 30.42], [-3.05, 6.81, 29.85], [-2.96, 4.05, 29.55], [-1.33, 1.69, 29.45], [1.49, 4.27, 29.14], [0.82, 6.42, 28.98], [-1.44, 5.91, 28.84], [-0.46, 4.13, 28.36], [1.22, 2.04, 28.09], [0.89, 8.39, 27.82], [-1.08, 7.58, 27.49], [-0.69, 1.27, 27.58], [2.54, 4.65, 27.41], [-2.69, 5.34, 27.17], [-2.28, 2.55, 26.89], [-8.01, 14.09, 40.59], [-14.06, 14.56, 40.33], [-8.01, 16.83, 40.13], [-9.63, 15.42, 39.98], [-10.82, 17.14, 40.13], [1.75, 1.79, 39.74], [-11.52, 14.63, 39.41], [-9.82, 12.53, 39.22], [4.07, 4.24, 38.75], [-6.23, 15.1, 38.58], [-11.76, 12.41, 38.42], [-8.96, 15.0, 38.1], [-7.32, 12.66, 37.97], [-8.81, 17.96, 37.73], [-11.16, 16.51, 37.14], [-11.02, 13.65, 36.81], [-9.39, 11.23, 36.59], [-6.59, 14.07, 36.53], [-7.34, 16.14, 36.23], [-9.53, 15.61, 36.15], [-8.51, 13.75, 35.64], [-13.08, 15.01, 35.5], [-12.06, 13.18, 35.0], [-9.4, 17.48, 34.94], [-8.52, 11.48, 34.64], [-5.72, 14.31, 34.62], [-10.56, 15.09, 34.4], [-10.41, 12.28, 34.08], [-7.93, 15.69, 33.47], [-7.77, 12.89, 33.15], [-12.61, 13.66, 32.93], [-9.82, 16.49, 32.9], [3.99, 4.03, 32.6], [-6.28, 14.8, 32.55], [-11.74, 16.19, 32.07], [-9.84, 14.22, 31.88], [-8.81, 12.36, 31.39], [-11.02, 11.83, 31.36], [-11.75, 13.9, 31.02], [-8.99, 16.72, 30.96], [-7.32, 14.31, 30.73], [-13.65, 14.72, 30.44], [3.38, 3.56, 29.83], [-11.04, 15.31, 29.52], [-9.44, 12.92, 29.42], [-6.58, 15.62, 29.16], [-12.19, 12.82, 29.03], [-9.61, 17.08, 28.82], [-8.51, 15.32, 28.26], [-6.55, 13.49, 28.14], [-12.11, 14.87, 27.82], [-9.24, 18.9, 27.63], [-8.52, 13.13, 27.63], [-10.41, 11.13, 27.43], [-10.78, 16.59, 27.12], [-10.54, 13.75, 26.93], [-1.55, 10.86, 40.59], [-7.59, 11.33, 40.33], [-6.39, 8.75, 40.13], [-3.17, 12.19, 39.98], [-4.36, 13.9, 40.13], [-6.33, 13.1, 39.74], [-5.06, 11.4, 39.41], [-3.36, 9.3, 39.22], [-8.86, 10.71, 38.75], [-4.62, 7.02, 38.58], [-5.29, 9.17, 38.42], [-2.5, 11.76, 38.1], [-0.86, 9.43, 37.97], [-7.2, 9.88, 37.73], [-4.69, 13.27, 37.14], [-4.56, 10.42, 36.81], [-2.92, 7.99, 36.59], [-4.98, 5.99, 36.53], [-5.73, 8.06, 36.23], [-3.06, 12.38, 36.15], [-2.04, 10.52, 35.64], [-6.62, 11.78, 35.5], [-5.6, 9.95, 35.0], [-7.78, 9.4, 34.94], [-2.05, 8.25, 34.64], [-4.11, 6.23, 34.62], [-4.1, 11.85, 34.4], [-3.95, 9.05, 34.08], [-6.31, 7.61, 33.47], [-1.31, 9.65, 33.15], [-6.15, 10.43, 32.93], [-8.2, 8.41, 32.9], [-8.94, 10.49, 32.6], [-4.66, 6.72, 32.55], [-5.27, 12.96, 32.09], [-3.35, 11.02, 31.9], [-2.34, 9.14, 31.41], [-4.56, 8.64, 31.3], [-5.26, 10.76, 31.03], [-7.31, 8.72, 30.97], [-5.65, 6.22, 30.74], [-7.17, 11.5, 30.39], [-9.51, 10.07, 29.85], [-4.5, 12.15, 29.59], [-2.92, 9.77, 29.45], [-4.88, 7.68, 29.25], [-5.63, 9.81, 28.84], [-7.76, 9.46, 28.86], [-6.8, 7.44, 28.53], [-5.24, 5.26, 28.08], [-5.47, 11.69, 27.78], [-7.6, 11.16, 27.42], [-2.27, 9.31, 27.58], [-3.9, 7.92, 27.43], [-4.0, 13.53, 27.27], [-3.65, 10.81, 26.94]], "relaxed_positions_A": [[-7.27, 12.12, 7.41], [-4.85, 14.54, 7.41], [-9.69, 9.71, 10.83], [-7.28, 12.12, 10.83], [-7.27, 12.12, 14.27], [-9.7, 9.7, 14.27], [-9.7, 9.7, 17.69], [-7.27, 12.12, 17.69], [-7.33, 12.01, 21.07], [-4.94, 14.47, 21.05], [-5.13, 14.36, 24.38], [-7.5, 11.85, 24.38], [-12.12, 12.12, 7.41], [-9.7, 14.54, 7.41], [-9.69, 14.55, 10.83], [-7.28, 16.97, 10.83], [-12.12, 12.12, 14.27], [-9.7, 14.54, 14.27], [-9.7, 14.54, 17.69], [-12.12, 12.12, 17.69], [-11.92, 12.31, 21.11], [-9.49, 14.73, 21.09], [-8.96, 14.99, 24.44], [-11.49, 12.64, 24.58], [-2.42, 7.27, 7.41], [-0.0, 9.7, 7.41], [-4.84, 4.86, 10.83], [-2.43, 7.27, 10.83], [-2.42, 7.27, 14.27], [-4.85, 4.85, 14.27], [-4.85, 4.85, 17.69], [-2.42, 7.27, 17.69], [-2.55, 7.1, 21.19], [-0.15, 9.56, 21.14], [-0.43, 9.37, 24.57], [-2.83, 6.83, 24.75], [-7.27, 7.27, 7.41], [-4.85, 9.7, 7.41], [-4.84, 9.71, 10.83], [-2.43, 12.12, 10.83], [-7.27, 7.27, 14.27], [-4.85, 9.7, 14.27], [-4.85, 9.7, 17.69], [-2.42, 12.12, 17.69], [-2.63, 11.92, 21.08], [-5.02, 9.45, 21.15], [-5.55, 9.18, 24.66], [-3.08, 11.61, 24.45], [2.42, 2.42, 7.41], [4.85, 4.85, 7.41], [-14.53, 14.55, 10.83], [2.42, 2.42, 10.83], [2.42, 2.42, 14.27], [0.0, 0.0, 14.27], [0.0, 0.0, 17.69], [2.42, 2.42, 17.69], [2.6, 2.57, 21.14], [-14.37, 14.69, 21.1], [-14.08, 14.96, 24.49], [-11.54, 17.28, 24.59], [-2.42, 2.42, 7.41], [-0.0, 4.85, 7.41], [0.01, 4.86, 10.83], [2.42, 7.27, 10.83], [-2.42, 2.42, 14.27], [0.0, 4.85, 14.27], [0.0, 4.85, 17.69], [2.42, 7.27, 17.69], [-2.4, 2.44, 21.02], [0.04, 4.85, 21.22], [0.13, 4.86, 24.84], [-2.38, 2.52, 24.29], [0.08, 2.79, 40.61], [-1.11, 8.1, 40.35], [0.09, 5.53, 40.15], [-1.53, 4.12, 40.0], [-2.72, 5.83, 40.14], [-4.7, 5.03, 39.76], [1.42, 8.18, 39.43], [3.12, 6.08, 39.23], [-2.38, 7.49, 38.77], [1.86, 3.79, 38.6], [1.19, 5.95, 38.44], [-0.86, 3.69, 38.12], [0.77, 1.36, 37.99], [-0.71, 6.66, 37.75], [-3.06, 5.2, 37.16], [1.92, 7.2, 36.83], [3.56, 4.77, 36.61], [1.5, 2.77, 36.55], [0.75, 4.84, 36.25], [-1.43, 4.31, 36.17], [-0.41, 2.44, 35.66], [-0.13, 8.56, 35.52], [0.88, 6.73, 35.02], [-1.3, 6.18, 34.96], [4.43, 5.03, 34.66], [2.37, 3.01, 34.64], [-2.47, 3.78, 34.42], [2.53, 5.82, 34.1], [0.17, 4.39, 33.49], [0.32, 1.58, 33.17], [0.33, 7.21, 32.95], [-1.72, 5.19, 32.92], [-2.46, 7.27, 32.62], [1.82, 3.49, 32.56], [-3.63, 4.9, 32.07], [-1.75, 2.93, 31.91], [-0.74, 1.1, 31.42], [1.94, 5.39, 31.33], [1.19, 7.46, 31.01], [-0.86, 5.43, 30.98], [0.77, 3.01, 30.77], [-0.71, 8.26, 30.45], [-3.04, 6.8, 29.85], [-2.95, 4.04, 29.53], [-1.32, 1.69, 29.44], [1.49, 4.31, 29.21], [0.8, 6.42, 29.0], [-1.43, 5.88, 28.84], [-0.44, 4.11, 28.37], [1.25, 2.04, 28.15], [0.9, 8.44, 27.78], [-1.11, 7.68, 27.58], [-0.68, 1.3, 27.57], [2.5, 4.67, 27.45], [-2.62, 5.38, 27.15], [-2.31, 2.56, 26.88], [-8.0, 14.1, 40.61], [-14.04, 14.57, 40.35], [-7.99, 16.84, 40.15], [-9.61, 15.43, 40.0], [-10.8, 17.15, 40.14], [1.77, 1.8, 39.76], [-11.5, 14.64, 39.43], [-9.8, 12.54, 39.23], [4.09, 4.25, 38.77], [-6.22, 15.11, 38.6], [-11.74, 12.42, 38.44], [-8.94, 15.0, 38.12], [-7.31, 12.67, 37.99], [-8.8, 17.97, 37.75], [-11.14, 16.51, 37.16], [-11.01, 13.66, 36.83], [-9.37, 11.24, 36.61], [-6.58, 14.08, 36.55], [-7.33, 16.15, 36.25], [-9.51, 15.62, 36.17], [-8.49, 13.76, 35.66], [-13.06, 15.02, 35.52], [-12.05, 13.19, 35.02], [-9.38, 17.49, 34.96], [-8.5, 11.49, 34.66], [-5.71, 14.32, 34.64], [-10.55, 15.1, 34.42], [-10.4, 12.29, 34.1], [-7.91, 15.7, 33.49], [-7.76, 12.9, 33.17], [-12.6, 13.67, 32.95], [-9.8, 16.5, 32.92], [4.0, 4.04, 32.62], [-6.26, 14.81, 32.56], [-11.71, 16.21, 32.07], [-9.84, 14.22, 31.88], [-8.81, 12.4, 31.41], [-11.02, 11.84, 31.35], [-11.75, 13.91, 31.01], [-8.98, 16.71, 30.98], [-7.32, 14.32, 30.76], [-13.66, 14.72, 30.47], [3.39, 3.54, 29.84], [-11.05, 15.3, 29.51], [-9.41, 12.9, 29.41], [-6.59, 15.65, 29.22], [-12.21, 12.83, 29.04], [-9.6, 17.06, 28.82], [-8.5, 15.31, 28.28], [-6.56, 13.46, 28.17], [-12.11, 14.86, 27.79], [-9.27, 18.93, 27.66], [-8.54, 13.16, 27.59], [-10.5, 11.13, 27.44], [-10.77, 16.62, 27.12], [-10.53, 13.76, 26.93], [-1.53, 10.87, 40.61], [-7.58, 11.34, 40.35], [-6.38, 8.76, 40.15], [-3.15, 12.2, 40.0], [-4.34, 13.91, 40.14], [-6.31, 13.11, 39.76], [-5.04, 11.41, 39.43], [-3.34, 9.31, 39.23], [-8.84, 10.72, 38.77], [-4.6, 7.03, 38.6], [-5.28, 9.18, 38.44], [-2.48, 11.77, 38.12], [-0.84, 9.44, 37.99], [-7.18, 9.89, 37.75], [-4.68, 13.28, 37.16], [-4.54, 10.43, 36.83], [-2.91, 8.0, 36.61], [-4.96, 6.0, 36.55], [-5.71, 8.07, 36.25], [-3.05, 12.39, 36.17], [-2.02, 10.52, 35.66], [-6.6, 11.79, 35.52], [-5.58, 9.96, 35.02], [-7.77, 9.41, 34.96], [-2.04, 8.26, 34.66], [-4.09, 6.24, 34.64], [-4.08, 11.86, 34.42], [-3.93, 9.06, 34.1], [-6.3, 7.62, 33.49], [-1.29, 9.66, 33.17], [-6.13, 10.44, 32.95], [-8.19, 8.42, 32.92], [-8.92, 10.5, 32.62], [-4.64, 6.73, 32.56], [-5.25, 12.99, 32.07], [-3.35, 11.03, 31.91], [-2.34, 9.19, 31.42], [-4.54, 8.66, 31.29], [-5.26, 10.73, 31.03], [-7.3, 8.71, 30.98], [-5.66, 6.25, 30.76], [-7.16, 11.5, 30.43], [-9.5, 10.06, 29.85], [-4.52, 12.12, 29.58], [-2.91, 9.78, 29.43], [-4.89, 7.64, 29.22], [-5.65, 9.78, 28.87], [-7.76, 9.37, 28.87], [-6.82, 7.43, 28.48], [-5.16, 5.32, 28.14], [-5.52, 11.65, 27.78], [-7.68, 11.16, 27.5], [-2.22, 9.43, 27.57], [-3.89, 7.98, 27.44], [-4.06, 13.55, 27.27], [-3.72, 10.84, 26.92]], "largest_force_eV_per_A": 0.027}, "run_times": ["structure search with the learned potential PET-MAD and D3 (240 atoms): 442 s on 16 vCPUs (Intel Xeon).", "r²SCAN+rVV10 potentials and edges of a bulk crystal in our DFT code (2 atoms): 4 s on 16 vCPUs (AMD EPYC).", "HSE06 band edges of a bulk crystal in our DFT code (2 atoms): 5 s on 16 vCPUs (AMD EPYC).", "r²SCAN+rVV10 relaxation of a slab in our DFT code, 3 runs (72 to 240 atoms): 46 to 1,554 s each on 16 vCPUs (Intel Xeon).", "r²SCAN+rVV10 single point of a slab in our DFT code (240 atoms): 1,008 s on 60 vCPUs (Intel Xeon).", "r²SCAN+rVV10 single point of a slab in our DFT code, 2 runs (72 to 168 atoms): 110 to 657 s each on 16 vCPUs (Intel Xeon)."]}